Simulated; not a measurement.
{"material": "amorphous Si₉₅Sc₅ oxynitride with 12% N", "family": "silicate, aluminate and oxynitride glasses", "design": {"Al": 0, "Mg": 0, "Sr": 0, "La": 0, "Y": 0, "Sc": 5, "Ta": 0, "Ti": 0, "nitrogen": 12}, "nominal_atomic_percent": {"Si": 33.18, "Sc": 1.75, "O": 57.27, "N": 7.81}, "method": "One small cell of this glass, which a learned potential quenched from the melt. r²SCAN in the DFT code relaxed the atoms without spin, in a cell whose volume the potential had set, and HSE06 was run on the result. A gap lies between a cell's highest filled and lowest empty levels at Γ, so tail and defect states count. The formation energy is from the elements' crystals and O₂ and N₂ molecules, with no correction. The quench is many orders of magnitude faster than any real melt's, and the glass has no hydrogen or pores, so a deposited film may be denser or lighter. This composition may crystallise, unmix or lose nitrogen when it is really melted.", "check_against_measurements": "None of these values has been checked against measurements.", "atoms_in_the_cell": {"N": 6, "O": 46, "Sc": 2, "Si": 26}, "shows_crystalline_order": false, "formation_energy_ev_per_atom": -2.662, "r2scan_gap_ev": 4.569, "hse06_gap_ev": 5.57, "relaxation": {"converged": true, "steps": 17, "energy_change_ev": -0.159, "largest_force_left_ev_per_angstrom": 0.055}, "structure_from_the_learned_potential": {"cubic_cell_side_angstrom": 10.411, "positions_angstrom": {"N": [[6.266, 9.244, 10.142], [4.162, 9.243, 0.918], [8.76, 9.242, 8.624], [6.358, 10.386, 2.348], [4.836, 3.966, 2.435], [8.631, 0.18, 0.624]], "O": [[2.87, 8.309, 2.986], [1.195, 8.959, 8.664], [4.018, 7.876, 9.017], [6.285, 3.551, 10.406], [0.627, 7.417, 2.059], [0.669, 4.591, 7.14], [7.382, 4.088, 6.193], [1.617, 1.209, 9.796], [5.953, 9.625, 7.399], [2.455, 2.794, 7.971], [7.057, 5.865, 4.229], [0.611, 3.803, 9.634], [5.841, 1.929, 6.763], [10.374, 9.528, 6.397], [7.039, 7.239, 8.32], [5.374, 4.15, 7.975], [7.907, 8.382, 6.187], [8.636, 7.105, 2.609], [2.06, 3.948, 1.315], [4.942, 3.986, 5.373], [7.129, 1.022, 8.859], [3.943, 0.308, 8.934], [2.699, 5.787, 2.981], [3.615, 0.462, 2.887], [2.604, 9.118, 6.303], [9.522, 6.464, 8.204], [5.093, 9.656, 4.633], [6.072, 7.657, 2.249], [2.609, 6.864, 0.585], [4.588, 5.428, 10.091], [5.317, 7.348, 6.208], [1.006, 7.158, 6.587], [9.335, 5.785, 5.63], [8.097, 0.533, 6.519], [2.958, 3.273, 3.806], [8.951, 7.438, 0.101], [3.974, 2.753, 9.89], [7.417, 2.665, 2.039], [10.076, 5.307, 1.098], [2.49, 5.506, 8.705], [7.102, 5.257, 1.725], [10.094, 2.906, 1.727], [1.493, 9.905, 1.381], [8.832, 1.174, 3.206], [8.837, 3.868, 3.969], [5.429, 1.847, 4.06]], "Sc": [[0.432, 10.126, 10.146], [3.904, 8.255, 5.173]], "Si": [[4.591, 3.208, 4.011], [3.426, 6.473, 9.645], [8.921, 2.763, 2.825], [1.255, 8.721, 7.072], [4.535, 9.336, 9.648], [2.191, 7.06, 2.124], [0.51, 3.971, 0.815], [5.138, 0.369, 3.524], [1.607, 4.146, 8.377], [5.813, 9.047, 1.383], [6.315, 3.877, 1.557], [6.679, 0.699, 7.329], [7.142, 6.519, 2.74], [8.852, 9.542, 6.878], [5.905, 3.547, 6.596], [9.682, 6.821, 1.428], [2.939, 9.701, 1.99], [8.544, 7.525, 8.926], [3.088, 4.266, 2.503], [8.134, 4.923, 5.024], [10.338, 6.006, 6.871], [2.984, 1.682, 9.132], [6.485, 8.08, 6.994], [5.004, 3.955, 9.519], [7.842, 0.695, 1.987], [7.678, 10.149, 9.718]]}}, "structure_relaxed_by_dft": {"cubic_cell_side_angstrom": 10.411, "positions_angstrom": {"N": [[6.241, 9.236, 10.144], [4.132, 9.27, 0.915], [8.77, 9.24, 8.607], [6.337, 10.384, 2.357], [4.766, 4.012, 2.475], [8.651, 0.052, 0.643]], "O": [[2.854, 8.318, 2.996], [1.224, 8.893, 8.671], [3.994, 7.866, 9.019], [6.252, 3.541, 0.046], [0.61, 7.43, 2.002], [0.651, 4.569, 7.129], [7.43, 4.098, 6.16], [1.593, 1.2, 9.75], [6.023, 9.622, 7.383], [2.438, 2.795, 7.946], [7.115, 5.816, 4.159], [0.615, 3.808, 9.647], [5.926, 1.922, 6.741], [0.01, 9.493, 6.408], [7.066, 7.222, 8.311], [5.444, 4.12, 7.981], [7.953, 8.364, 6.182], [8.613, 7.169, 2.567], [1.993, 3.898, 1.395], [4.961, 3.997, 5.399], [7.163, 1.009, 8.879], [3.909, 0.29, 8.918], [2.612, 5.796, 3.017], [3.607, 0.455, 2.906], [2.656, 9.133, 6.335], [9.574, 6.509, 8.144], [5.126, 9.666, 4.655], [6.033, 7.738, 2.351], [2.655, 6.839, 0.616], [4.577, 5.406, 10.053], [5.348, 7.349, 6.205], [1.096, 7.128, 6.549], [9.37, 5.824, 5.595], [8.156, 0.527, 6.519], [2.932, 3.314, 3.887], [8.98, 7.395, 0.054], [3.958, 2.736, 9.858], [7.321, 2.958, 2.219], [10.031, 5.267, 1.153], [2.45, 5.51, 8.717], [6.942, 5.463, 1.582], [9.997, 2.845, 1.667], [1.482, 9.901, 1.384], [8.739, 1.206, 3.201], [8.981, 3.848, 4.0], [5.393, 1.868, 4.082]], "Sc": [[0.48, 10.071, 10.105], [3.923, 8.272, 5.192]], "Si": [[4.563, 3.237, 4.037], [3.411, 6.459, 9.643], [8.834, 2.801, 2.798], [1.303, 8.692, 7.071], [4.507, 9.332, 9.639], [2.173, 7.078, 2.131], [0.466, 3.932, 0.832], [5.117, 0.382, 3.551], [1.59, 4.136, 8.37], [5.766, 9.052, 1.377], [6.248, 4.009, 1.581], [6.752, 0.693, 7.336], [7.123, 6.583, 2.719], [8.893, 9.53, 6.861], [5.965, 3.539, 6.582], [9.666, 6.806, 1.401], [2.917, 9.71, 2.003], [8.576, 7.521, 8.889], [3.024, 4.28, 2.563], [8.206, 4.908, 4.987], [10.384, 6.009, 6.837], [2.964, 1.676, 9.096], [6.529, 8.07, 6.983], [5.01, 3.929, 9.515], [7.914, 0.438, 2.049], [7.675, 10.102, 9.706]]}}, "run_times": ["a learned potential's quench at 7 K/ps in LAMMPS, 4 melts to a run, 4 runs (398 atoms): 4,604 to 5,742 s each on 4 vCPUs (AMD EPYC).", "a learned potential's quench of 6 small cells in LAMMPS (80 atoms): 243 s on 4 vCPUs (AMD EPYC).", "r²SCAN relaxation, 6 runs (80 to 83 atoms): 16 to 62 s each on 16 vCPUs (AMD EPYC, Intel Xeon).", "r²SCAN single point, 6 runs (80 to 83 atoms): 6 to 21 s each on 16 vCPUs (AMD EPYC, Intel Xeon).", "HSE06 single point, 6 runs (80 to 83 atoms): 17 to 35 s each on 16 vCPUs (AMD EPYC, Intel Xeon)."]}